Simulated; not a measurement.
{"formula": "La7Pt2Te2", "space_group": "Imm2", "property": "orbital make-up of the electronic states", "method": {"name": "r²SCAN, with Löwdin's projections of the states", "program": "our DFT code", "known_error": "In our tests on 61 crystals, our DFT code and VASP agreed within 0.05 eV on a centre and 1 point on a share nine times in ten, but another choice of orbitals often changes a share by 10 to 60% of itself, and typically moves a centre by 0.1 eV, or by 0.3 for an early metal's d and 0.7 for a metal's p."}, "notes": ["Our DFT code projects the states on free atoms' orbitals, made orthogonal by Löwdin's method, and our own script averages over energy, so counts and shares are approximate.", "A shell's centre is the mean energy of the middle 80% of its filled states, over all its element's atoms, and its marks are the means around their 10% and 90% points. Its count includes its share of the bonds, so a formally empty shell has one too.", "Energies are from the Fermi level, and states are counted down to −12 eV, or −17 for La 5d, Te 5s and Te 5p. A shell may have gaps between its marks, so its centre is a mean and needn't be a level. Weight in a distant band can pull a mark far out, and the centre too.", "Densities of states are of both spins, and are converged to about 5%, except beside narrow peaks and in dips. Those at the Fermi level are averaged over about 0.1 eV, so beside a steep edge they take in its tail.", "The rest of the states lies in shells that aren't named, such as most elements' outer s, or in no orbital, as between the atoms. Most metals' empty p shells aren't projected on, so their neighbours' counts and shares take in part of that weight.", "The d shell of La is wide enough to take in part of the neighbours' states, so its weight in the filled states and at the Fermi level can be too high.", "The f shell of La is empty in the free atom, so its count is mixed in from other states, and its weight in the filled states and at the Fermi level depends much on the projection.", "These states are calculated without spin–orbit coupling, which would split Pt 5d and Te 5p.", "The remaining notes are on the crystal's structure and ground state.", "r²SCAN can give a metal moments that are too large, or that the real one lacks, and can choose the wrong order."], "structure": {"cell": {"a": 4.136, "b": 16.721, "c": 10.245}, "sites": [["La", "2a", 0, 0, 0], ["La", "4d", 0, 0.1283, 0.4147], ["La", "4d", 0, 0.3157, 0.6125], ["La", "4d", 0, 0.3524, 0.2582], ["Pt", "4d", 0, 0.2406, 0.9231], ["Te", "2a", 0, 0, 0.6698], ["Te", "2b", 0, 0.5, 0.757]], "relaxed_in": "r²SCAN", "starting_structure": "a guess, made by putting other elements into another crystal's structure, and relaxing or resizing it with learned potentials"}, "values": {"filled_shells": {"La 5d": {"electrons_per_atom": 2.2, "centre_eV": -1.82, "lower_mark_eV": -4.3, "upper_mark_eV": -0.2}, "La 4f": {"electrons_per_atom": 0.1, "centre_eV": -1.88, "lower_mark_eV": -3.9, "upper_mark_eV": -0.2}, "Pt 5d": {"electrons_per_atom": 8.8, "centre_eV": -3.49, "lower_mark_eV": -4.0, "upper_mark_eV": -3.2}, "Te 5s": {"electrons_per_atom": 1.6, "centre_eV": -11.94, "lower_mark_eV": -12.2, "upper_mark_eV": -11.5}, "Te 5p": {"electrons_per_atom": 4.4, "centre_eV": -3.71, "lower_mark_eV": -4.5, "upper_mark_eV": -2.5}}, "states_at_the_fermi_level_per_eV_per_atom": 0.86, "mean_states_per_eV_per_atom_in_ranges_from_the_fermi_level": {"−1.5 to 0 eV": 0.77, "−0.3 to 0 eV": 0.82, "0 to 0.3 eV": 0.94, "0 to 1.5 eV": 1.3}, "shares_at_the_fermi_level_percent": {"La 5d": 72, "La 4f": 8, "Pt 5d": 3, "Te 5p": 2, "the rest": 15}, "states_at_the_fermi_level_per_eV_per_atom_of_its_element": {"La 5d": 0.97, "La 4f": 0.11, "Pt 5d": 0.14, "Te 5s": 0.022, "Te 5p": 0.1}}, "ground_state": {"method": "r²SCAN", "program": "our DFT code", "energy_above_hull_meV_per_atom": 54, "magnetic_order": "ferrimagnetic", "kind_of_order_is_decided_in_this_method": false}, "notes_on_the_results": {"notes": ["Within 1.5 eV of the Fermi level the density of states, per eV and atom and averaged over about 0.1 eV, is highest (2.84) at the upper end of that range. Within 1.5 eV of the Fermi level it is lowest (0.20) at the lower end of that range."]}, "run_times": {"this_property": ["Our DFT code, r²SCAN single point with density of states, 4 runs (11 atoms, 17×17×17 k-mesh for the density of states, spin-polarised): from 12 min (9×9×9 k-mesh) to 3.6 h (14×14×14 k-mesh) on 16 vCPUs (AMD EPYC), summing to 5.5 h."]}}